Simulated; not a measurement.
{"property": "ideal strength in uniaxial strain", "host": "C", "host_structure": "diamond-cubic", "load": "uniaxial strain normal to (1 1 0)", "series": ["Ideal strengths of diamond-cubic C", "The ideal strength of diamond-cubic crystals in uniaxial strain normal to (1 1 0)"], "definition": "The crystal is stretched along z, the normal to (1 1 0), with that plane's lattice held, as in a film on a rigid substrate. Its atoms relax, and its planes may slide. The x axis is along [0 0 1]. The ideal strength is the first peak of the true stress against the engineering strain, along a path that keeps the cell's periodicity and the symmetry that the load leaves. It is an upper bound for a crystal with no defects, and real ones usually fail far below it.", "method": "r²SCAN, PBEsol and RPBE each relaxed the crystal and followed its own path, in VASP 6.6.1 (a patched build), in a cell of 2 atoms with 21,952 k-points and Gaussian smearing of 0.1 eV. All values are from plane waves to 600 eV and the PAW dataset C_GW_new. Stresses were corrected for the basis's Pulay stress. An optimiser of ours relaxed whatever the load's symmetry leaves free, until what was left should change the stress by about 1% or 0.02 GPa, though a point, even the peak, can be some 6% high where the crystal is about to give way. The highest point was then nudged, within that symmetry, and relaxed again more tightly. A fall of under 2% or 0.03 GPa isn't counted as a peak. The peak is the highest calculated point, so its strain can be off by half a step, and its stress can be about 2% low. HSE06 is a single point at r²SCAN's peak, on 512 k-points. Its stress is the slope of its energy along that path, with r²SCAN's change to the finer mesh added, so it only estimates its own peak. The runs had no spin, and at the highest stress a start from parallel moments found no lower state. r²SCAN's path was tested near its highest stress, and further back if it was unstable there. The test took the phonons by finite displacements (Phonopy), at the 16 wavevectors of a supercell of 32 atoms with 216 k-points, and long waves in every direction from the elastic constants under that stress. It misses instabilities at other wavevectors, and any that has healed by that strain. Wavevectors are in the conventional cell's reciprocal vectors. Gaps are those on the k-mesh. There is no spin–orbit coupling, zero-point motion or temperature.", "known_errors": "Values of this sort haven't been checked against measurements. In a sample of cases, a finer k-mesh with less smearing moved most peaks by under 1%, but several metals' by up to 7%. Where a curve pauses, the mesh can also decide whether that pause counts as the first peak, and so change the value severalfold. Single points in a second code, our DFT code, on the same structures gave most peak stresses within 2%, and all over 1 GPa within 6%. Where PBEsol's peak was estimated in the same way as HSE06's, as a test, it missed that functional's own by 1% at the median, but by over 10% in a few cases.", "peak_stress_GPa": {"r2SCAN": 118.7, "PBEsol": 119.1, "RPBE": 108.9, "HSE06": 131.0}, "agreement": "The methods span 22.1 GPa, or 19% of their mean size.", "strain_at_the_peak_percent": {"r2SCAN": 24.0, "PBEsol": 24.0, "RPBE": 24.0}, "how_the_path_ends": {"r2SCAN, PBEsol and RPBE": "The stress passes through a smooth peak."}, "earlier_instability": "In r²SCAN the path becomes unstable at very roughly 19.2% strain and 115.0 GPa, which is 97% of its highest stress, by a long elastic wave that runs along about (1, 0, 0) in x, y and z and moves the atoms along (0, 0, 1). The tests place it only between 113.4 and 117.5 GPa. Beyond that the crystal would leave this path. It may fail there, or turn into a less symmetric form that carries more, which wasn't followed.", "peak_stress_over_modulus_under_this_load_r2SCAN": 0.098, "unstrained_crystal": {"space_group": "Fd-3m (227)", "conventional_cell_to_which_the_indices_refer": {"r2SCAN": {"a_ang": 3.558}, "PBEsol": {"a_ang": 3.554}, "RPBE": {"a_ang": 3.588}}, "modulus_under_this_load_from_the_elastic_constants_r2SCAN_GPa": 1209, "the_same_from_a_parabola_through_the_path's_first_three_points_r2SCAN_GPa": 1206, "structure_r2SCAN": {"cell_ang": [[1.779, -1.258, 1.258], [1.779, 1.258, 1.258], [0.0, 0.0, 2.516]], "atoms_ang": ["C 0.000 0.000 0.000", "C 0.890 0.000 1.258"]}}, "path_r2SCAN": {"columns": ["strain_percent", "stress_GPa", "energy_meV_per_atom", "volume_change_percent", "the_C–C_bond_that_stretches_most_ang", "gap_eV"], "rows": ["0.0 | -0.04 | 0.0 | 0.0 | 1.541 | 4.36", "1.2 | 13.9 | 2.9 | 1.2 | 1.553 | 4.16", "3.0 | 32.7 | 17.7 | 3.0 | 1.571 | 3.83", "6.0 | 59.0 | 66.4 | 6.0 | 1.602 | 3.16", "9.0 | 79.6 | 139.6 | 9.0 | 1.636 | 2.45", "12.0 | 95.1 | 231.8 | 12.0 | 1.67 | 1.88", "15.0 | 106.1 | 338.0 | 15.0 | 1.706 | 1.43", "18.0 | 113.4 | 453.9 | 18.0 | 1.743 | 0.94", "21.0 | 117.5 | 575.8 | 21.0 | 1.781 | 0.45", "24.0 | 118.7 | 700.4 | 24.0 | 1.819 | 0.0", "27.0 | 117.2 | 824.7 | 27.0 | 1.858 | 0.0", "30.0 | 112.7 | 945.7 | 30.0 | 1.9 | 0.0"]}, "tests_of_stability_r2SCAN": {"columns": ["strain_percent", "lowest_phonon", "stiffness_of_the_softest_long_wave_GPa"], "rows": ["12.0 | 17.20 THz at q = (0, 0.5, -0.5) | 292.8", "18.0 | 13.17 THz at q = (0.5, 0.5, 0) | 69.4", "21.0 | 10.52 THz at q = (0.5, 0.5, 0) | -108.5"]}, "path_PBEsol_strain_percent_and_stress_GPa": "0.0 0.0; 1.2 13.6; 3.0 32.1; 6.0 58.0; 9.0 78.6; 12.0 94.2; 15.0 105.5; 18.0 113.0; 21.0 117.5; 24.0 119.1; 27.0 117.9; 30.0 114.0", "path_RPBE_strain_percent_and_stress_GPa": "0.0 0.01; 1.2 12.9; 3.0 30.3; 6.0 54.6; 9.0 73.6; 12.0 87.9; 15.0 98.0; 18.0 104.5; 21.0 108.1; 24.0 108.9; 27.0 107.1; 30.0 102.5", "at_the_highest_stress_r2SCAN": {"space_group": "Imma (74)", "stresses_xx_yy_zz_yz_xz_xy_GPa_tension_positive": [12.3, 7.01, 118.7, 0.0, 0.0, 0.0], "bonds_in_the_cell_with_their_lengths_unstrained_and_here_ang": ["2 C–C: 1.54 to 1.82", "2 C–C: 1.54 to 1.51"], "structure": {"cell_ang": [[1.779, -1.258, 1.56], [1.779, 1.258, 1.56], [0.0, 0.0, 3.12]], "atoms_ang": ["C -0.023 0.000 0.000", "C 0.913 0.000 1.560"]}}, "gaps_there_on_HSE06's_mesh_eV": {"HSE06": 0.66, "r2SCAN": 0.0}, "run_times": ["r²SCAN relaxation of the crystal, in VASP (2 atoms): 60 s on 16 vCPUs (AMD EPYC).", "r²SCAN relaxations along the path, in VASP (2 atoms): 484 s on 16 vCPUs (AMD EPYC).", "r²SCAN single point at the peak, and a trial of moments, in VASP (2 atoms): 277 s on 16 vCPUs (AMD EPYC).", "HSE06 single point at the peak, in VASP (2 atoms): 186 s on 32 vCPUs (AMD EPYC).", "r²SCAN single point at the peak, in VASP (2 atoms): 14 s on 16 vCPUs (AMD EPYC).", "r²SCAN phonons and stiffness of the unstrained crystal, in VASP (32 atoms): 606 s on 32 vCPUs (AMD EPYC).", "r²SCAN phonons and stiffness of the strained crystal, in VASP, 3 runs (32 atoms): 670 to 989 s each on 32 vCPUs (AMD EPYC).", "PBEsol relaxation of the crystal, in VASP (2 atoms): 18 s on 16 vCPUs (AMD EPYC).", "PBEsol relaxations along the path, in VASP (2 atoms): 255 s on 16 vCPUs (Intel Xeon).", "RPBE relaxation of the crystal, in VASP (2 atoms): 20 s on 16 vCPUs (AMD EPYC).", "RPBE relaxations along the path, in VASP (2 atoms): 314 s on 16 vCPUs (Intel Xeon)."]}